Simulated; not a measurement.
{"formula": "CaAg5SbO6", "space_group": "P-31c", "property": "effective masses", "method": {"name": "r²SCAN without spin–orbit coupling or phonons, as the bare bands' conductivity masses, averaged over each edge's carriers at 300 K", "program": "The DFT code and BoltzTraP2 26.3.1"}, "notes": ["A carrier's mass is the harmonic mean over directions.", "The distance to the next band is the least at one k-point, among the states within 0.1 eV of the edge.", "Spin–orbit coupling on its heavy atoms can change the masses markedly.", "The remaining notes are on the crystal's structure and ground state.", "r²SCAN puts Cu's and Ag's filled d levels too high, so such a compound's gap is typically 0.8 to 1.5 eV too narrow, and can close."], "caution": "Some of these results are doubtful; see the notes after them.", "values": {"electron_mass_mₑ": 0.43, "electron_masses_by_direction_mₑ": {"in the ab plane": 0.49, "along c": 0.34}, "electron_density_of_states_mass_mₑ": 0.42, "effective_density_of_conduction_states_at_300_K_per_cm3": 6.9e+18, "conduction_bottom_at": "Γ", "distance_to_the_next_conduction_band_eV": 1.01, "hole_mass_mₑ": 1.5, "hole_masses_by_direction_mₑ": {"in the ab plane": 1.6, "along c": 1.4}, "hole_density_of_states_mass_mₑ": 2.2, "effective_density_of_valence_states_at_300_K_per_cm3": 8.1e+19, "valence_top_at": "Γ", "distance_to_the_next_valence_band_eV": 0.0}, "structure": {"cell": {"a": 5.912, "c": 12.333}, "sites": [["Ag", "4e", 0, 0, 0.1196], ["Ag", "6g", 0.5, 0, 0], ["Ca", "2c", "1/3", "2/3", 0.25], ["Sb", "2d", "2/3", "1/3", 0.25], ["O", "12i", 0.0423, 0.3975, 0.6589]], "relaxed_in": "r²SCAN", "starting_structure": "a guess, made by putting other elements into another crystal's structure, and relaxing or resizing it with learned potentials"}, "ground_state": {"method": "r²SCAN", "program": "dft", "energy_above_hull_meV_per_atom": 0, "magnetic_order": "none"}, "notes_on_the_results": {"notes": ["Two bands meet at the valence top, to within 5 meV.", "The gap of these bands, 0.61 eV, is well under HSE06's with spin–orbit coupling, 1.38, so their edges may be other states than the real ones, or have other shapes."], "on_the_method": {"known_error": "These bands' gap is far from HSE06's, which our tests don't cover, and a light band's mass can then be off by a factor of two or more."}}, "run_times": {"this_property": ["r²SCAN single point with band energies, 5 runs (26 atoms, 75 k-points): from 12 s (bands at 28 k-points) to 68 s (bands at 320 k-points) on 16 vCPUs (AMD EPYC), summing to 2.8 min.", "BoltzTraP2, band interpolation and Boltzmann transport (26 atoms, 5 bands, 288 irreducible k-points): 5 s on 4 vCPUs (AMD EPYC).", "Together these used 45 vCPU-minutes."]}}